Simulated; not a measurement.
{"material": "I4₁/amd Mg₂NF(001) on P-3m1 Nd₂O₂Se(0001)", "family": "junctions of semiconductors and insulators", "design": {"substrate": "Nd2O2Se", "film": "Mg2NF", "fit": 1}, "method": "One abrupt interface between two stoichiometric slabs in vacuum, at 0 K, with the film strained to the substrate. Indices are on the axes of each space group's standard setting. Each crystal was relaxed beforehand in r²SCAN+rVV10 in VASP. The learned potential PET-MAD ranked its faces and endings, and with D3 chose the arrangement, and but for magnetic metals and some other magnets set the film's thinning and inner displacements and each slab's far face, which DFT holds as they are. r²SCAN+rVV10 in our DFT code (PAW, 480 eV, dipole correction) relaxed up to 6 Å on each side of the interface, and the same atoms of each slab alone, for up to three pairs of endings. The values are those of the pair with the highest work of separation less the cost of its two cuts, which is the potential's less what the bare slabs gain in DFT. Band edges are those of the unstrained bulk crystals in HSE06, plus any spin–orbit shift from r²SCAN in VASP, lined up by the atoms' potentials in each slab's middle, and followed to the interface along any field there.", "check_against_measurements": {"summary": "The valence offsets were compared with published measurements on 103 pairs, whatever face was measured, and the conduction offsets on 40, many of them derived from measured gaps. They were 0.91 and 0.93 eV off (root mean square). Half of the valence offsets were within 0.38 eV, but 19 missed by over 1 eV, and the worst by 3.9 eV. Sorted afterwards, those with a face that is said to be made neutral by a partly filled plane, or with a warning of a field, did no better than predicting no change, and those with a gap of over 6 eV were about 1.2 eV off. The work and the dipole are unchecked. About a fifth of the library was added after this comparison: most of its magnets, ordered alloys and semimetals, every crystal of over 24 atoms, and those with Pr, Nd or a noble gas.", "properties": {"valence offset": {"bar": "missed, with a mean error in a change of 0.92 eV, against a bar of 0.35 and 1.76 for predicting no change", "least_change_taken_as_resolved": "0.95 eV"}, "conduction offset": {"bar": "missed, with a mean error in a change of 0.70 eV, against a bar of 0.35 and 1.42 for predicting no change", "least_change_taken_as_resolved": "0.95 eV"}}}, "known_limit": "Our DFT code often warns that a k-mesh, which is shifted off Γ, lacks the crystal's symmetry. For 107 bulk crystals with that warning, the HSE06 gaps were within 0.1 eV of VASP's. Its effect on the slabs is untested.", "warnings": ["The 4f electrons of Nd are held in the core, as for a trivalent atom, by pslibrary's PAW files with an added f projector that was set by agreement with VASP.", "In real Nd₂O₂Se, 4f levels can lie inside this gap, which may then be narrower, and neither code has them.", "Nothing tests how far the two crystals would react in time, or whether this interface could be grown. Other faces, endings or oxygen contents can give very different values."], "substrate": {"formula": "Nd2O2Se", "space_group": "P-3m1", "lattice_lengths_A": [3.991, 3.991, 7.023], "face": "(0001)", "cells_in_the_ending": 1, "outer_planes_before_relaxing": "O, Nd at 0.6 Å, Se at 2.6 Å", "on_the_relaxed_bare_face": "each element's outermost atom lies at a depth of 0.0 Å for O, 0.6 Å for Nd and 2.6 Å for Se", "hse06_gap_eV": 2.98, "r2scan_rvv10_gap_without_spin_orbit_coupling_eV": 2.46, "spin_orbit_coupling_included": true, "bare_ionisation_energy_eV": 4.86, "bare_electron_affinity_eV": 1.88}, "film": {"formula": "Mg2NF", "space_group": "I4_1/amd", "lattice_lengths_A": [4.156, 4.156, 9.986], "face": "(001)", "cells_in_the_ending": 1, "outer_planes_before_relaxing": "Mg, NF at 0.4 Å, Mg at 0.7 Å, Mg at 2.5 Å", "on_the_relaxed_bare_face": "each element's outermost atom lies at a depth of 0.0 Å for Mg, 0.1 Å for F and 0.3 Å for N", "note": "The lattice lengths are the unstrained crystal's, and the bare levels the strained film's.", "hse06_gap_eV": 3.67, "r2scan_rvv10_gap_without_spin_orbit_coupling_eV": 2.93, "spin_orbit_coupling_included": false, "bare_ionisation_energy_eV": 4.84, "bare_electron_affinity_eV": 1.17}, "fit": "5 cells of Mg₂NF(001) on 6 of Nd₂O₂Se(0001), with [100] along [11-20], in 82.7 Å² and 250 atoms; the film is strained by −0.2% and −4.0% in the plane and +2.0% along its normal", "values": {"valence_offset_eV": 0.03, "conduction_offset_eV": 0.72, "work_of_separation_J_per_m2": 0.93, "shortest_distance_across_A": 1.97, "interface_dipole_eV": 0.02, "alignment": "between types I and II, as the two valence edges are nearly level"}, "standard_errors": {}, "definitions": {"valence_offset_eV": "The film's valence edge less the substrate's.", "conduction_offset_eV": "The film's conduction edge less the substrate's.", "work_of_separation_J_per_m2": "The energy to part the interface into two relaxed slabs, with the film still strained.", "shortest_distance_across_A": "The shortest distance between an atom of the substrate and one of the film.", "interface_dipole_eV": "How far joining raises the film's levels against the substrate's, from where a common vacuum level puts them."}, "search": ["the learned potential PET-MAD, with D3's dispersion, relaxed 32 placings, and has a work of separation of 0.95 J/m² for this one", "Nd₂O₂Se ends, before relaxing and in one cell of its face, in O, Nd at 0.6 Å, Se at 2.6 Å", "Mg₂NF ends, before relaxing and in one cell of its face, in Mg, NF at 0.4 Å, Mg at 0.7 Å, Mg at 2.5 Å", "the potential has no spin, and was given La in place of Nd"], "other_endings": [], "bonding": "shortest distance across 1.97 Å (Mg–O, the film's atom first); contacts within 1.17 times their covalent radii and 0.7 Å of both atoms' shortest: Mg–O 4.8 per nm² at 1.97–2.12 Å, N–Nd 2.4 per nm² at 2.71–2.89 Å, F–Nd 2.4 per nm² at 2.72–3.01 Å, Mg–Nd 4.8 per nm² at 3.32–3.66 Å", "structure": {"cell_A": [[3.991, 0.0, 0.0], [0.0, 20.736, 0.0], [0.0, 0.0, 53.76]], "symbols": "O Nd Se Nd O O Nd Se Nd O O Nd Se Nd O O Nd Se Nd O O Nd Se Nd O O Nd Se Nd O O Nd Se Nd O O Nd Se Nd O O Nd Se Nd O O Nd Se Nd O O Nd Se Nd O O Nd Se Nd O O Nd Se Nd O O Nd Se Nd O O Nd Se Nd O O Nd Se Nd O O Nd Se Nd O O Nd Se Nd O Mg N F Mg Mg N F Mg Mg N F Mg Mg N F Mg Mg N F Mg Mg N F Mg Mg N F Mg Mg N F Mg Mg N F Mg Mg N F Mg Mg N F Mg Mg N F Mg Mg N F Mg Mg N F Mg Mg N F Mg Mg N F Mg Mg N F Mg Mg N F Mg Mg N F Mg Mg N F Mg Mg N F Mg Mg N F Mg Mg N F Mg Mg N F Mg Mg N F Mg Mg N F Mg Mg N F Mg Mg N F Mg Mg N F Mg Mg N F Mg Mg N F Mg Mg N F Mg Mg N F Mg Mg N F Mg Mg N F Mg Mg N F Mg Mg N F Mg Mg N F Mg Mg N F Mg Mg N F Mg", "substrate_atoms": 90, "positions_from_the_learned_potential_A": [[3.99, 2.3, 6.74], [1.99, 1.15, 7.32], [3.99, 0.0, 9.42], [0.0, 2.3, 11.53], [2.0, 1.15, 12.13], [0.0, 2.3, 13.9], [2.0, 1.15, 14.5], [0.0, 0.0, 16.53], [0.0, 2.3, 18.55], [2.0, 1.15, 19.16], [0.0, 2.3, 20.92], [1.99, 1.16, 21.59], [3.99, 0.01, 23.64], [3.99, 2.17, 25.9], [2.0, 0.79, 26.39], [1.99, 5.76, 6.74], [3.99, 4.61, 7.32], [1.99, 3.46, 9.42], [2.0, 5.76, 11.53], [0.0, 4.61, 12.13], [2.0, 5.76, 13.9], [0.0, 4.61, 14.5], [2.0, 3.46, 16.53], [2.0, 5.76, 18.55], [0.0, 4.61, 19.16], [2.0, 5.76, 20.92], [3.99, 4.6, 21.62], [1.99, 3.4, 23.81], [2.0, 5.73, 25.97], [3.99, 4.45, 26.53], [3.99, 9.21, 6.74], [1.99, 8.06, 7.32], [3.99, 6.92, 9.42], [0.0, 9.22, 11.53], [2.0, 8.06, 12.13], [0.0, 9.22, 13.9], [2.0, 8.06, 14.5], [0.0, 6.91, 16.53], [0.0, 9.22, 18.55], [2.0, 8.06, 19.16], [0.0, 9.22, 20.92], [1.99, 8.06, 21.61], [3.99, 6.92, 23.78], [3.99, 9.4, 25.79], [1.99, 8.16, 26.37], [1.99, 12.67, 6.74], [3.99, 11.52, 7.32], [1.99, 10.37, 9.42], [2.0, 12.67, 11.53], [3.99, 11.52, 12.13], [2.0, 12.67, 13.9], [3.99, 11.52, 14.5], [2.0, 10.37, 16.53], [2.0, 12.67, 18.55], [3.99, 11.52, 19.16], [2.0, 12.67, 20.92], [3.99, 11.51, 21.57], [1.99, 10.45, 23.73], [2.0, 12.88, 25.9], [0.0, 11.76, 26.39], [3.99, 16.13, 6.74], [1.99, 14.98, 7.32], [3.99, 13.83, 9.42], [0.0, 16.13, 11.53], [2.0, 14.98, 12.13], [0.0, 16.13, 13.9], [2.0, 14.98, 14.5], [3.99, 13.82, 16.53], [0.0, 16.13, 18.55], [2.0, 14.98, 19.16], [0.0, 16.13, 20.92], [1.99, 14.97, 21.54], [3.99, 13.78, 23.65], [0.0, 16.18, 25.4], [2.0, 15.39, 26.26], [1.99, 19.58, 6.74], [3.99, 18.43, 7.32], [1.99, 17.28, 9.42], [2.0, 19.58, 11.53], [0.0, 18.43, 12.13], [2.0, 19.58, 13.9], [0.0, 18.43, 14.5], [2.0, 17.28, 16.53], [2.0, 19.58, 18.55], [0.0, 18.43, 19.16], [2.0, 19.58, 20.92], [3.99, 18.46, 21.53], [1.99, 17.29, 23.45], [2.0, 19.38, 25.61], [0.0, 18.33, 26.21], [2.0, 6.03, 47.02], [2.0, 3.96, 46.67], [0.0, 6.03, 47.01], [0.0, 8.1, 46.41], [2.0, 3.96, 44.56], [0.0, 3.96, 44.12], [2.0, 6.03, 44.21], [0.01, 6.03, 43.72], [0.01, 3.96, 41.98], [0.01, 6.03, 41.61], [2.0, 3.96, 41.52], [2.0, 6.03, 41.19], [0.01, 6.03, 39.44], [2.0, 6.03, 39.02], [0.01, 3.96, 39.11], [2.0, 8.11, 38.65], [2.0, 6.03, 36.89], [2.0, 3.96, 36.51], [0.01, 6.03, 36.42], [0.01, 8.11, 36.09], [2.0, 3.96, 34.34], [0.01, 3.96, 33.93], [2.0, 6.03, 34.01], [0.01, 6.03, 33.55], [0.0, 3.98, 31.76], [0.01, 6.08, 31.4], [2.0, 4.01, 31.33], [2.0, 6.09, 31.01], [0.01, 6.07, 29.18], [2.0, 6.04, 28.74], [0.0, 8.11, 28.61], [2.0, 8.13, 28.33], [2.0, 1.88, 47.02], [2.0, 20.55, 46.67], [0.0, 1.88, 47.01], [0.0, 3.96, 46.41], [2.0, 20.55, 44.56], [0.0, 20.55, 44.12], [2.0, 1.88, 44.21], [0.01, 1.88, 43.72], [0.01, 20.55, 41.98], [0.01, 1.89, 41.61], [2.0, 20.55, 41.52], [2.0, 1.89, 41.19], [0.01, 1.89, 39.44], [2.0, 1.89, 39.02], [0.01, 20.55, 39.11], [2.0, 3.96, 38.65], [2.0, 1.89, 36.89], [2.0, 20.55, 36.51], [0.01, 1.88, 36.42], [0.01, 3.96, 36.09], [2.0, 20.55, 34.34], [0.01, 20.55, 33.93], [2.0, 1.89, 34.01], [0.01, 1.89, 33.55], [0.0, 20.48, 31.77], [0.01, 1.87, 31.49], [2.0, 20.56, 31.15], [2.0, 1.85, 31.11], [0.01, 1.95, 29.39], [2.0, 2.03, 28.99], [0.01, 4.03, 29.4], [2.0, 4.0, 28.81], [2.0, 18.47, 47.02], [2.0, 16.4, 46.67], [0.0, 18.47, 47.01], [0.0, 20.54, 46.41], [2.0, 16.4, 44.56], [0.0, 16.4, 44.12], [2.0, 18.47, 44.21], [0.01, 18.47, 43.72], [0.01, 16.4, 41.98], [0.01, 18.47, 41.61], [2.0, 16.4, 41.52], [2.0, 18.47, 41.19], [0.01, 18.47, 39.44], [2.0, 18.47, 39.02], [0.01, 16.4, 39.11], [2.0, 20.55, 38.65], [2.0, 18.47, 36.89], [2.0, 16.4, 36.51], [0.01, 18.47, 36.42], [0.01, 20.55, 36.09], [2.0, 16.4, 34.34], [0.01, 16.4, 33.93], [2.0, 18.47, 34.01], [0.01, 18.47, 33.55], [0.01, 16.47, 31.76], [0.01, 18.47, 31.39], [2.0, 16.4, 31.05], [2.0, 18.49, 30.65], [0.0, 18.49, 28.32], [2.0, 18.57, 28.47], [0.0, 0.0, 28.56], [2.0, 0.09, 28.36], [2.0, 14.33, 47.02], [2.0, 12.25, 46.67], [0.0, 14.32, 47.01], [0.0, 16.4, 46.41], [2.0, 12.25, 44.56], [0.0, 12.25, 44.12], [2.0, 14.33, 44.21], [0.01, 14.33, 43.72], [0.01, 12.25, 41.98], [0.01, 14.33, 41.61], [2.0, 12.25, 41.52], [2.0, 14.33, 41.19], [0.01, 14.33, 39.44], [2.0, 14.33, 39.02], [0.01, 12.25, 39.11], [2.0, 16.4, 38.65], [2.0, 14.33, 36.89], [2.0, 12.25, 36.51], [0.01, 14.33, 36.42], [0.01, 16.4, 36.09], [2.0, 12.25, 34.34], [0.01, 12.25, 33.93], [2.0, 14.33, 34.01], [0.01, 14.33, 33.55], [0.01, 12.25, 31.77], [0.0, 14.35, 31.43], [2.0, 12.21, 31.25], [2.0, 14.4, 31.01], [0.0, 14.23, 29.23], [2.0, 14.13, 28.86], [0.0, 16.24, 28.28], [2.0, 16.14, 28.16], [2.0, 10.18, 47.02], [2.0, 8.11, 46.67], [0.0, 10.18, 47.01], [0.0, 12.25, 46.41], [2.0, 8.11, 44.56], [0.0, 8.1, 44.12], [2.0, 10.18, 44.21], [0.01, 10.18, 43.72], [0.01, 8.11, 41.98], [0.01, 10.18, 41.61], [2.0, 8.11, 41.52], [2.0, 10.18, 41.19], [0.01, 10.18, 39.44], [2.0, 10.18, 39.02], [0.01, 8.11, 39.11], [2.0, 12.25, 38.65], [2.0, 10.18, 36.89], [2.0, 8.11, 36.51], [0.01, 10.18, 36.42], [0.01, 12.25, 36.09], [2.0, 8.11, 34.34], [0.01, 8.11, 33.93], [2.0, 10.18, 34.01], [0.01, 10.18, 33.55], [0.0, 8.09, 31.86], [0.01, 10.13, 31.48], [2.0, 8.08, 31.46], [2.0, 10.06, 31.1], [0.01, 10.09, 29.32], [2.0, 10.1, 28.97], [0.0, 12.16, 29.42], [2.0, 12.12, 29.07]], "relaxed_positions_A": [[3.99, 2.3, 6.74], [1.99, 1.15, 7.32], [3.99, 0.0, 9.42], [0.0, 2.3, 11.53], [2.0, 1.15, 12.13], [0.0, 2.3, 13.9], [2.0, 1.15, 14.5], [0.0, 0.0, 16.53], [0.0, 2.3, 18.55], [2.0, 1.15, 19.16], [0.0, 2.3, 20.92], [2.0, 1.15, 21.54], [3.99, -0.02, 23.53], [3.99, 2.16, 25.7], [2.0, 0.85, 26.19], [1.99, 5.76, 6.74], [3.99, 4.61, 7.32], [1.99, 3.46, 9.42], [2.0, 5.76, 11.53], [0.0, 4.61, 12.13], [2.0, 5.76, 13.9], [0.0, 4.61, 14.5], [2.0, 3.46, 16.53], [2.0, 5.76, 18.55], [0.0, 4.61, 19.16], [2.0, 5.76, 20.92], [3.99, 4.6, 21.57], [2.0, 3.41, 23.67], [2.0, 5.72, 25.86], [3.99, 4.45, 26.34], [3.99, 9.21, 6.74], [1.99, 8.06, 7.32], [3.99, 6.92, 9.42], [0.0, 9.22, 11.53], [2.0, 8.06, 12.13], [0.0, 9.22, 13.9], [2.0, 8.06, 14.5], [0.0, 6.91, 16.53], [0.0, 9.22, 18.55], [2.0, 8.06, 19.16], [0.0, 9.22, 20.92], [2.0, 8.05, 21.57], [3.99, 6.91, 23.67], [3.99, 9.37, 25.62], [2.0, 8.18, 26.19], [1.99, 12.67, 6.74], [3.99, 11.52, 7.32], [1.99, 10.37, 9.42], [2.0, 12.67, 11.53], [3.99, 11.52, 12.13], [2.0, 12.67, 13.9], [3.99, 11.52, 14.5], [2.0, 10.37, 16.53], [2.0, 12.67, 18.55], [3.99, 11.52, 19.16], [2.0, 12.67, 20.92], [3.99, 11.51, 21.52], [2.0, 10.45, 23.61], [2.0, 12.86, 25.73], [0.0, 11.72, 26.22], [3.99, 16.13, 6.74], [1.99, 14.98, 7.32], [3.99, 13.83, 9.42], [0.0, 16.13, 11.53], [2.0, 14.98, 12.13], [0.0, 16.13, 13.9], [2.0, 14.98, 14.5], [3.99, 13.82, 16.53], [0.0, 16.13, 18.55], [2.0, 14.98, 19.16], [0.0, 16.13, 20.92], [2.0, 14.97, 21.5], [3.99, 13.8, 23.55], [0.0, 16.19, 25.3], [2.0, 15.32, 26.09], [1.99, 19.58, 6.74], [3.99, 18.43, 7.32], [1.99, 17.28, 9.42], [2.0, 19.58, 11.53], [0.0, 18.43, 12.13], [2.0, 19.58, 13.9], [0.0, 18.43, 14.5], [2.0, 17.28, 16.53], [2.0, 19.58, 18.55], [0.0, 18.43, 19.16], [2.0, 19.58, 20.92], [3.99, 18.46, 21.49], [2.0, 17.28, 23.38], [2.0, 19.4, 25.49], [0.0, 18.35, 26.02], [2.0, 6.03, 46.94], [1.99, 3.96, 46.59], [0.0, 6.03, 46.93], [0.0, 8.1, 46.33], [2.0, 3.96, 44.48], [0.0, 3.96, 44.03], [2.0, 6.03, 44.12], [0.0, 6.03, 43.64], [0.0, 3.96, 41.9], [0.0, 6.03, 41.53], [2.0, 3.96, 41.44], [2.0, 6.03, 41.11], [0.0, 6.03, 39.36], [2.0, 6.03, 38.94], [0.0, 3.96, 39.03], [2.0, 8.11, 38.56], [2.0, 6.03, 36.8], [2.0, 3.96, 36.43], [0.0, 6.03, 36.34], [0.0, 8.11, 36.01], [2.0, 3.96, 34.26], [0.0, 3.96, 33.84], [2.0, 6.03, 33.93], [0.0, 6.03, 33.47], [0.0, 3.98, 31.65], [0.0, 6.08, 31.28], [2.0, 4.03, 31.14], [2.0, 6.1, 30.88], [0.0, 6.07, 29.02], [2.0, 6.04, 28.55], [0.0, 8.11, 28.36], [2.0, 8.14, 28.17], [2.0, 1.88, 46.94], [1.99, 20.55, 46.59], [0.0, 1.88, 46.93], [0.0, 3.96, 46.33], [2.0, 20.55, 44.48], [0.0, 20.55, 44.03], [2.0, 1.88, 44.12], [0.0, 1.88, 43.64], [0.0, 20.55, 41.9], [0.0, 1.89, 41.53], [2.0, 20.55, 41.44], [2.0, 1.89, 41.11], [0.0, 1.89, 39.36], [2.0, 1.89, 38.94], [0.0, 20.55, 39.03], [2.0, 3.96, 38.56], [2.0, 1.89, 36.8], [2.0, 20.55, 36.43], [0.0, 1.88, 36.34], [0.0, 3.96, 36.01], [2.0, 20.55, 34.26], [0.0, 20.55, 33.84], [2.0, 1.89, 33.93], [0.0, 1.89, 33.47], [0.0, 20.48, 31.69], [0.0, 1.87, 31.39], [2.0, 20.56, 31.05], [2.0, 1.84, 31.0], [0.0, 1.94, 29.27], [2.0, 2.03, 28.89], [0.0, 4.04, 29.26], [2.0, 3.99, 28.73], [2.0, 18.47, 46.94], [1.99, 16.4, 46.59], [0.0, 18.47, 46.93], [0.0, 20.54, 46.33], [2.0, 16.4, 44.48], [0.0, 16.4, 44.03], [2.0, 18.47, 44.12], [0.0, 18.47, 43.64], [0.0, 16.4, 41.9], [0.0, 18.47, 41.53], [2.0, 16.4, 41.44], [2.0, 18.47, 41.11], [0.0, 18.47, 39.36], [2.0, 18.47, 38.94], [0.0, 16.4, 39.03], [2.0, 20.55, 38.56], [2.0, 18.47, 36.8], [2.0, 16.4, 36.43], [0.0, 18.47, 36.34], [0.0, 20.55, 36.01], [2.0, 16.4, 34.26], [0.0, 16.4, 33.84], [2.0, 18.47, 33.93], [0.0, 18.47, 33.47], [0.0, 16.47, 31.65], [0.0, 18.47, 31.28], [2.0, 16.4, 30.85], [2.0, 18.51, 30.5], [0.0, 18.52, 28.13], [2.0, 18.63, 28.28], [0.0, 0.04, 28.25], [2.0, 0.13, 28.18], [2.0, 14.33, 46.94], [1.99, 12.25, 46.59], [0.0, 14.32, 46.93], [0.0, 16.4, 46.33], [2.0, 12.25, 44.48], [0.0, 12.25, 44.03], [2.0, 14.33, 44.12], [0.0, 14.33, 43.64], [0.0, 12.25, 41.9], [0.0, 14.33, 41.53], [2.0, 12.25, 41.44], [2.0, 14.33, 41.11], [0.0, 14.33, 39.36], [2.0, 14.33, 38.94], [0.0, 12.25, 39.03], [2.0, 16.4, 38.56], [2.0, 14.33, 36.8], [2.0, 12.25, 36.43], [0.0, 14.33, 36.34], [0.0, 16.4, 36.01], [2.0, 12.25, 34.26], [0.0, 12.25, 33.84], [2.0, 14.33, 33.93], [0.0, 14.33, 33.47], [0.0, 12.24, 31.67], [0.0, 14.35, 31.32], [2.0, 12.21, 31.12], [2.0, 14.4, 30.9], [0.0, 14.19, 29.12], [2.0, 14.11, 28.74], [0.0, 16.25, 28.02], [2.0, 16.07, 28.01], [2.0, 10.18, 46.94], [1.99, 8.11, 46.59], [0.0, 10.18, 46.93], [0.0, 12.25, 46.33], [2.0, 8.11, 44.48], [0.0, 8.1, 44.03], [2.0, 10.18, 44.12], [0.0, 10.18, 43.64], [0.0, 8.11, 41.9], [0.0, 10.18, 41.53], [2.0, 8.11, 41.44], [2.0, 10.18, 41.11], [0.0, 10.18, 39.36], [2.0, 10.18, 38.94], [0.0, 8.11, 39.03], [2.0, 12.25, 38.56], [2.0, 10.18, 36.8], [2.0, 8.11, 36.43], [0.0, 10.18, 36.34], [0.0, 12.25, 36.01], [2.0, 8.11, 34.26], [0.0, 8.11, 33.84], [2.0, 10.18, 33.93], [0.0, 10.18, 33.47], [0.0, 8.09, 31.78], [0.0, 10.13, 31.39], [2.0, 8.08, 31.37], [2.0, 10.06, 31.01], [0.0, 10.06, 29.22], [2.0, 10.08, 28.88], [0.0, 12.14, 29.29], [2.0, 12.09, 28.95]], "largest_force_eV_per_A": 0.063}, "run_times": ["structure search with the learned potential PET-MAD and D3 (250 atoms): 314 s on 16 vCPUs (Intel Xeon).", "r²SCAN+rVV10 potentials and edges of a bulk crystal in our DFT code, 2 runs (5 to 8 atoms): 4 to 5 s each on 16 vCPUs (AMD EPYC).", "HSE06 band edges of a bulk crystal in our DFT code (5 atoms): 28 s on 16 vCPUs (AMD EPYC).", "HSE06 band edges of a bulk crystal in our DFT code (8 atoms): 4 s on 16 vCPUs (AMD EPYC).", "r²SCAN+rVV10 relaxation of a slab in our DFT code, 3 runs (90 to 250 atoms): 174 to 2,437 s each on 16 vCPUs (Intel Xeon).", "r²SCAN+rVV10 single point of a slab in our DFT code, 3 runs (90 to 250 atoms): 87 to 695 s each on 16 vCPUs (Intel Xeon)."]}